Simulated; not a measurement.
{"formula": "Cs3NbF8", "space_group": "P6_3mc", "property": "Bader charges", "method": {"name": "r²SCAN, with Bader's analysis of the density", "program": "our DFT code", "known_error": "In our tests on over 100 crystals, our DFT code's and VASP's mean charges of an element differed by 0.01 e in the median, and by about 0.3 e at most, in perchlorates, where our DFT code's match a calculation with all the electrons."}, "notes": ["Sites are numbered by element in the order of the structure's list, and are given only where an element's atoms differ by 0.05 e or more.", "A Bader charge is not an oxidation state: in a salt it's usually smaller, and in an alloy it also counts how the atoms share the space.", "Our own script averages the atoms' charges, and gives any maximum of the density on a bond between two like atoms of a non-metal or metalloid to those atoms.", "The remaining notes are on the crystal's structure and ground state.", "The gap of a halide in r²SCAN is typically 25 to 35% too narrow, by our tests."], "values": {"mean_charges_e": {"Cs": 0.93, "Nb": 3.15, "F": -0.74}, "charges_of_unlike_sites_e": {"F1": -0.88, "F2": -0.71, "F3": -0.72, "F4": -0.73}, "mean_basin_volumes_Å3": {"Cs": 34.9, "Nb": 8.5, "F": 15.9}}, "structure": {"cell": {"a": 8.955, "c": 6.939}, "sites": [["Cs", "6c", 0.1588, 0.8412, 0], ["Nb", "2b", "1/3", "2/3", 0.4961], ["F", "2a", 0, 0, 0.2534], ["F", "2b", "1/3", "2/3", 0.7791], ["F", "6c", 0.2113, 0.7887, 0.5675], ["F", "6c", 0.4298, 0.5702, 0.3116]], "relaxed_in": "r²SCAN", "starting_structure": "a guess, made by putting other elements into another crystal's structure, and relaxing or resizing it with learned potentials"}, "ground_state": {"method": "r²SCAN", "program": "our DFT code", "energy_above_hull_meV_per_atom": 0, "magnetic_order": "none"}, "run_times": {"this_property": ["Our DFT code, r²SCAN single point with Bader charges (24 atoms, 150 k-points): 1.7 min on 4 vCPUs (Intel Xeon)."]}}